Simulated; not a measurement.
{"reaction": "WF6 + Si(NH2)(OSiH3)3 → W(NHSi(OSiH3)3)F5 + HF", "site": "Si(NH2)(OSiH3)3 stands for an amino group on oxide. The surface is silicon oxynitride.", "what": "Exchange. It breaks W–F and H–N, and makes W–N and H–F.", "about": "In area-selective deposition, unwanted growth often starts at a few sites or flaws of the surface that should stay bare. This is one first reaction at such a site, of a precursor, a fragment of one, an inhibitor, a co-reactant or a by-product. The second reactant is a small molecule that stands for one site of a surface, and its other groups only cap the bonds that would go on into the solid. It's free in the gas, so it lacks the solid's stiffness, crowding and neighbouring sites, and a cap that bends round and binds can set a value or a trend. Each molecule is taken as a monomer, though some dimerise, as many of Al's do. The entropies and rates are those of two free molecules, so they don't give a chance of sticking to a surface. The reaction was listed by rule, so the same pair may react faster in another way, and its molecules may never have been made. A complex may be held by a cap, and needn't be the lowest. Formulas show which atoms were joined at the start, and no multiple bonds.", "method": {"program": "PySCF 2.15.1, in Gaussian basis sets with density fitting. Elements beyond Kr have scalar-relativistic core potentials, and lighter ones no relativity.", "search": "The learned potential OrbMol-v2 searched each molecule's shapes, conformers and spins. It sought the path from random guesses with the bonds half made, and by drawing the free molecules together, and followed each saddle down on both sides. Isomers of one complex are taken to interconvert freely.", "structures": "The lowest few forms of each molecule and the lowest path's saddles were relaxed in ωB97X-D3(BJ), in def2-TZVP with def2-SVP on C and H. So were that path's intermediates, and the reactants' complex and the deepest one where the potential binds them by over 34 kJ/mol, in one whole spin. That functional also gave the harmonic vibrations (by finite differences), the dipoles, the Mayer bond orders and the Hirshfeld charges, whose free atoms are spherical, spin-restricted Hartree–Fock ones.", "energies": "Single points on those structures in def2-TZVPD, with no counterpoise correction. ωB97M-V is the main method, and each molecule has the spin that is lowest in it. Open shells are unrestricted, and so is a singlet saddle, pair's complex or molecule with a partly filled d shell, where ωB97X-D3(BJ) finds that lower. Those states were tested for stability only in that functional, from which the others start. The d⁰ molecules of Cr, Ru and Os were tested too, unless a doubt says otherwise, but are taken as open shells only where all four functionals prefer that by 8 kJ/mol or more, since exact exchange favours it. Other singlet molecules are restricted and untested. r²SCAN has no exact exchange, and usually puts barriers too low. Spin–orbit coupling is left out, but for the levels of free O, OH and halogen atoms, which are from separate first-order PBE0 runs in our DFT code.", "thermal_terms": "Ideal gases at 1 bar, of rigid rotors with unscaled harmonic vibrations, each in one conformer. The entropy of modes under about 100 cm⁻¹ is damped by Grimme's formula. All the methods share these terms.", "rates": "Transition-state theory from the free reactants over each saddle, with Eckart's tunnelling. That is in series with their meeting, as hard spheres 5 Å across, and with the products' parting, by detailed balance with such a meeting (or for a single product, with its falling apart at kT/h). They're forward rates, in the limit of high pressure, with any complex in a steady state. An error of 10 kJ/mol changes one eightfold at 300 °C. The shared entropies' error can be tenfold too, and isn't in the spread."}, "known_errors": ["Against measurements on small molecules, ωB97M-V missed three of our five marks. Its reaction enthalpies are off by 7 kJ/mol on average (8%) in 27 cases with no transition metal, which passed, and by 20 (24%) in 14 with one, which missed. Its 16 rates of abstraction are off threefold on average, which passed. Its 12 other rates are off twentyfold, and their changes between like cases by 106%, which missed. The worst are its only two of transition metals: Ti(NMe2)4 with NH3 is ten million times too slow, for no known reason, and Fe(CO)4 with H2, which changes spin, 20,000 times too fast. Its 20 activation energies are off by 7 kJ/mol (42%), which missed. In that order CCSD(T), which lacks that Ti case, is off by 6%, 16%, elevenfold, eightfold and 21%. Four more cases have no calculated rate. Nearly all the rates are of silanes and germanes, and none is of Mo, W, Ru, Rh or Ir, nor of an exchange between centres, a silylation, an addition to an oxo or a transfer of O.", "In 47 random cases with a rate, most of them small, a separate search from other random starts gave one over ten times higher in 1 (2%), by 300,000 times, and over ten times lower in 2.", "DFT refines only the potential's lowest saddle for a stage, unless that fails. ", "No site's model was checked against a measurement on a surface. So a small difference between two sites may be chance."], "molecules": {"WF6": {"spin": "singlet", "reacting_bonds": ["W–F 1.84 Å, order 1.09"], "charges_e": ["W +0.99"], "dipole_D": 0.0, "symmetry_number": 24}, "Si(NH2)(OSiH3)3": {"spin": "singlet", "reacting_bonds": ["H–N 1.01 Å, order 0.93"], "dipole_D": 1.16, "symmetry_number": 1}, "W(NHSi(OSiH3)3)F5": {"spin": "singlet", "reacting_bonds": ["W–N 1.92 Å, order 1.32"], "charges_e": ["W +0.94"], "dipole_D": 3.18, "symmetry_number": 1}, "HF": {"spin": "singlet", "reacting_bonds": ["H–F 0.93 Å, order 0.97"], "dipole_D": 1.9, "symmetry_number": 1}}, "reaction_enthalpy_at_298_K_kJ_mol": {"ωB97M-V": 40.0, "PW6B95-D3(BJ)": 28.1, "PBE0-D3(BJ)": 35.0, "r²SCAN-D4": 48.7, "range": "20.6 kJ/mol, 54% of their mean size", "signs": "agree"}, "of_which_zero_point_kJ_mol": -6.3, "reaction_entropy_at_298_K_J_mol_K": -33.2, "ωB97M-V_reaction_free_energy_at_1_bar_kJ_mol": {"100 °C": 53.3, "200 °C": 57.7, "300 °C": 62.2, "400 °C": 66.7}, "paths": [{"whole_spin": "singlet", "tries": 200, "path": "The lowest found. A lower one may exist.", "stages": [{"saddle_between": "the reactants' complex and the products' complex, by descents on the potential, whose saddle is like this one", "imaginary_mode_cm-1": "158i", "enthalpy_over_the_free_reactants_at_298_K_kJ_mol": {"ωB97M-V": 87.1, "PW6B95-D3(BJ)": 83.1, "PBE0-D3(BJ)": 85.7, "r²SCAN-D4": 83.4, "range": "4.0 kJ/mol, 5% of their mean size", "signs": "agree"}, "of_which_zero_point_kJ_mol": 3.0, "entropy_at_298_K_J_mol_K": -196.7, "parting": ["W–F 2.40 Å, order 0.31", "H–N 1.53 Å, order 0.19"], "forming": ["W–N 2.04 Å, order 0.94", "H–F 1.01 Å, order 0.73"], "charge_on_the_first_reactants_atoms_e": -0.04, "structure_Å": "W 0.00 0.00 0.00; F -1.75 -0.06 -0.60; F 1.21 1.28 -0.62; F -1.37 -0.42 1.93; F 1.19 -0.02 1.41; F -0.01 -1.82 0.32; F 0.35 -0.55 -1.73; N -0.79 1.65 0.91; H -0.06 2.17 1.37; H -1.39 0.59 1.83; Si -1.86 2.71 0.02; O -1.65 4.18 0.67; Si -2.66 5.34 1.28; H -3.71 5.67 0.29; H -1.83 6.54 1.55; H -3.28 4.86 2.53; O -3.39 2.26 0.20; Si -4.55 1.31 -0.50; H -4.22 1.08 -1.92; H -4.64 0.03 0.23; H -5.84 2.04 -0.39; O -1.44 2.69 -1.54; Si -0.38 3.46 -2.55; H -1.13 4.47 -3.33; H 0.20 2.44 -3.45; H 0.68 4.12 -1.76"}], "lowest_complexes_found": [{"what": "the reactants' complex", "enthalpy_over_the_free_reactants_at_298_K_kJ_mol": {"ωB97M-V": -36.4, "PW6B95-D3(BJ)": -43.6, "PBE0-D3(BJ)": -31.7, "r²SCAN-D4": -35.4, "range": "11.9 kJ/mol, 32% of their mean size", "signs": "agree"}, "entropy_at_298_K_J_mol_K": -197.9, "parting": ["W–F 1.87 Å, order 1.00", "H–N 1.02 Å, order 0.91"], "forming": ["W–N 2.26 Å, order 0.56", "H–F 2.30 Å, order 0.00"], "charge_on_the_first_reactants_atoms_e": -0.18}]}], "rates": {"°C": [100, 200, 300, 400], "log10_rate_constant_cm3_per_molecule_and_s": {"ωB97M-V": [-29.0, -26.3, -24.6, -23.4], "PW6B95-D3(BJ)": [-28.4, -25.9, -24.2, -23.1], "PBE0-D3(BJ)": [-28.8, -26.2, -24.5, -23.3], "r²SCAN-D4": [-28.5, -25.9, -24.3, -23.1], "range": [0.6, 0.4, 0.4, 0.3]}, "ωB97M-V_log10_chance_per_collision": [-19.3, -16.7, -15.0, -13.8], "ωB97M-V_limited_at_300_°C_by": "a saddle", "ωB97M-V_tunnelling_factor_at_the_highest_saddle": [1.0, 1.0, 1.0, 1.0]}, "run_times": ["search over shapes, conformers and spins, with the learned potential OrbMol-v2, 4 runs (2 to 24 atoms): 12 to 185 s each on 4 vCPUs (AMD EPYC, Intel Xeon).", "ωB97X-D3(BJ) relaxations and vibrations, and single points in four functionals, in PySCF (7 atoms): 278 s on 8 vCPUs (AMD EPYC).", "ωB97X-D3(BJ) relaxations and vibrations, and single points in four functionals, in PySCF (19 atoms): 1,183 s on 16 vCPUs (AMD EPYC).", "ωB97X-D3(BJ) relaxations and vibrations, and single points in four functionals, in PySCF (24 atoms): 6,376 s on 32 vCPUs (Intel Xeon).", "ωB97X-D3(BJ) relaxations and vibrations, and single points in four functionals, in PySCF (2 atoms): 10 s on 4 vCPUs (AMD EPYC).", "search for a reaction's path, with the learned potential OrbMol-v2, 2 runs (26 atoms): 729 to 1,338 s each on 16 vCPUs (AMD EPYC, Intel Xeon).", "ωB97X-D3(BJ) saddle search and vibrations, and single points in four functionals, in PySCF (26 atoms): 4,970 s on 32 vCPUs (AMD EPYC).", "ωB97X-D3(BJ) relaxation of a complex, its vibrations, and single points in four functionals, in PySCF (26 atoms): 5,037 s on 32 vCPUs (AMD EPYC)."]}